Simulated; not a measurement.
{"formula": "LaAsSe", "space_group": "Cmce", "property": "plasma frequency and Fermi velocity", "method": {"name": "r²SCAN+rVV10", "program": "The DFT code and BoltzTraP2 26.3.1", "known_error": "In our tests on 28 metals, its plasma frequencies missed the measured ones by 13% in the median and were mostly too high, most of all in the magnets Fe and FeSn, at 1.7 and 2.6 times the measured."}, "caution": "Some of these results are doubtful; see the notes after them.", "values": {"plasma_frequency_eV": null, "rms_fermi_velocity_1e5_m_per_s": null, "resistivity_times_mean_free_path_1e-16_ohm_m2": null}, "structure": {"cell": {"a": 5.831, "b": 5.764, "c": 18.168}, "sites": [["La", "8f", 0, 0.2403, 0.1412], ["As", "8d", 0.287, 0, 0], ["Se", "8f", 0, 0.2421, 0.3139]], "relaxed_in": "r²SCAN+rVV10", "starting_structure": "a guess, made by putting other elements into another crystal's structure, and relaxing or resizing it with learned potentials"}, "ground_state": {"method": "r²SCAN+rVV10", "program": "dft", "energy_above_hull_meV_per_atom": 20, "magnetic_order": "none"}, "notes_on_the_results": {"notes": ["The sums over the Fermi surface are at 300 K, without spin–orbit coupling. The plasma frequency is Drude's, unscreened. All electrons are taken to have one mean free path λ, which isn't calculated. Correlations that make electrons heavier are left out. The figures below failed a check, so they are only a guide, and aren't given as values.", "The plasma frequency is 0.81 eV along b, 0.18 along a and 0.04 along c, with a root mean square of 0.48. The root-mean-square velocity is 7.38 × 10⁵ m/s. On their own k-mesh, these sums have 0.004 states per eV and atom at the Fermi level.", "The resistivity times λ is 666 × 10⁻¹⁶ Ω m² along b, 7000 along a and over 100000 along c, with a harmonic mean of 1800. A product of over 999 isn't given as a value, since it is only rough, and the k-mesh's noise can make it far too low.", "With under 0.02 states per eV and atom at the Fermi level the sums are unsure, since the k-meshes may miss or misjudge such small pockets of carriers. The valence and conduction bands overlap by next to nothing, if at all, so the number of carriers depends strongly on the temperature.", "These figures aren't settled: between the two densest k-meshes that were used, the lowest, the middle and the highest plasma frequency differ by 0.02, 0.05 and 0.27 eV, and their root mean square by 33%.", "A plasma frequency under 0.2 eV may be mostly the k-mesh's noise.", "These figures fail our check of the slopes at some points, where the interpolated ones are about 22% too shallow.", "The remaining notes are on the crystal's structure and ground state.", "The crystal lies 20 meV per atom above another structure of this formula, one built by analogy with a form of CeAsSe, in space group Pnma.", "The ground state's bands, in r²SCAN+rVV10, touch or overlap only slightly, and that functional can close a real gap."]}, "run_times": {"this_property": ["r²SCAN+rVV10 single point with band energies, 26 runs (12 atoms, 72 k-points): from 8 s (bands at 62 k-points) to 3.5 min (bands at 1,455 k-points) on 16 vCPUs, summing to 29 min.", "BoltzTraP2, band interpolation and Boltzmann transport, 5 runs (12 atoms, 5 bands): from 2 s (62 irreducible k-points) to 23 s (2,180 irreducible k-points) on 4 vCPUs (AMD EPYC), summing to 36 s.", "BoltzTraP2, band interpolation and Boltzmann transport, 2 runs (12 atoms, 5 bands): 1.8 min (5,819 irreducible k-points) and 18 min (16,246 irreducible k-points) on 32 vCPUs (Intel Xeon).", "Together these used 18 vCPU-hours."]}}